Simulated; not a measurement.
{"formula": "Sr3AuSi2", "space_group": "Pnma", "property": "orbital make-up of the electronic states", "method": {"name": "r²SCAN, with Löwdin's projections of the states", "program": "our DFT code", "known_error": "In our tests on 61 crystals, our DFT code and VASP agreed within 0.05 eV on a centre and 1 point on a share nine times in ten, but another choice of orbitals often changes a share by 10 to 60% of itself, and typically moves a centre by 0.1 eV, or by 0.3 for an early metal's d and 0.7 for a metal's p."}, "notes": ["Our DFT code projects the states on free atoms' orbitals, made orthogonal by Löwdin's method, and our own script averages over energy, so counts and shares are approximate.", "A shell's centre is the mean energy of the middle 80% of its filled states, over all its element's atoms, and its marks are the means around their 10% and 90% points. Its count includes its share of the bonds, so a formally empty shell has one too.", "Energies are from the Fermi level, and states are counted down to −12 eV, or −17 for Si 3p. A shell may have gaps between its marks, so its centre is a mean and needn't be a level. Weight in a distant band can pull a mark far out, and the centre too.", "Densities of states are of both spins, and are converged to about 5%, except beside narrow peaks and in dips. Those at the Fermi level are averaged over about 0.1 eV, so beside a steep edge they take in its tail.", "The rest of the states lies in shells that aren't named, such as most elements' outer s, or in no orbital, as between the atoms. Most metals' empty p shells aren't projected on, so their neighbours' counts and shares take in part of that weight.", "The empty d shell of Sr is projected on for the shares, and not for the counts.", "The d shell of Sr is wide enough to take in part of the neighbours' states, so its weight at the Fermi level can be too high.", "These states are calculated without spin–orbit coupling, which would split Au 5d."], "structure": {"cell": {"a": 12.526, "b": 4.419, "c": 12.852}, "sites": [["Sr", "4c", 0.0614, 0.25, 0.1224], ["Sr", "4c", 0.2002, 0.25, 0.8046], ["Sr", "4c", 0.3826, 0.25, 0.0548], ["Au", "4c", 0.1303, 0.25, 0.3674], ["Si", "4c", 0.2993, 0.25, 0.4828], ["Si", "4c", 0.4645, 0.25, 0.8138]], "relaxed_in": "r²SCAN", "starting_structure": "a guess, made by putting other elements into a known structure and scaling its cell"}, "values": {"filled_shells": {"Au 5d": {"electrons_per_atom": 9.7, "centre_eV": -4.85, "lower_mark_eV": -5.8, "upper_mark_eV": -4.1}, "Si 3p": {"electrons_per_atom": 3.9, "centre_eV": -1.25, "lower_mark_eV": -4.1, "upper_mark_eV": -0.2}}, "states_at_the_fermi_level_per_eV_per_atom": 0.51, "mean_states_per_eV_per_atom_in_ranges_from_the_fermi_level": {"−1.5 to 0 eV": 0.77, "−0.3 to 0 eV": 0.84, "0 to 0.3 eV": 0.28, "0 to 1.5 eV": 0.41}, "shares_at_the_fermi_level_percent": {"Si 3p": 57, "Sr 4d": 29, "Au 5d": 6, "the rest": 8}, "states_at_the_fermi_level_per_eV_per_atom_of_its_element": {"Sr 4d": 0.29, "Au 5d": 0.18, "Si 3p": 0.88}}, "ground_state": {"method": "r²SCAN", "program": "our DFT code", "energy_above_hull_meV_per_atom": 98, "magnetic_order": "none"}, "notes_on_the_results": {"notes": ["Within 1.5 eV of the Fermi level the density of states, per eV and atom and averaged over about 0.1 eV, is highest (0.96) at −0.20 eV. It stays above half of that from −1.73 to +0.03 eV, which reaches beyond those 1.5 eV. Within 1.5 eV of the Fermi level it is lowest (0.14) at +0.35 eV."]}, "run_times": {"this_property": ["Our DFT code, r²SCAN single point with density of states, 2 runs (24 atoms, 72 k-points, 450-point k-mesh for the density of states): 1.8 to 2.3 min each on 16 vCPUs (Intel Xeon).", "Of these, the runs added for the analysis of the shells (methods run: r²SCAN) used 36 vCPU-minutes.", "Of these, the runs added for the analysis of the Fermi level (methods run: r²SCAN) used 29 vCPU-minutes.", "A calculation may also rest on runs that weren't added for it."]}}